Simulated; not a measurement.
{"formula": "Mg2ZrRh3", "space_group": "P-3m1", "property": "orbital make-up of the electronic states", "method": {"name": "r²SCAN, with Löwdin's projections of the states", "program": "our DFT code", "known_error": "In our tests on 61 crystals, our DFT code and VASP agreed within 0.05 eV on a centre and 1 point on a share nine times in ten, but another choice of orbitals often changes a share by 10 to 60% of itself, and typically moves a centre by 0.1 eV, or by 0.3 for an early metal's d and 0.7 for a metal's p."}, "notes": ["Our DFT code projects the states on free atoms' orbitals, made orthogonal by Löwdin's method, and our own script averages over energy, so counts and shares are approximate.", "A shell's centre is the mean energy of the middle 80% of its filled states, over all its element's atoms, and its marks are the means around their 10% and 90% points. Its count includes its share of the bonds, so a formally empty shell has one too.", "Energies are from the Fermi level, and states are counted down to −12 eV, or −17 for Zr 4d. A shell may have gaps between its marks, so its centre is a mean and needn't be a level. Weight in a distant band can pull a mark far out, and the centre too.", "Densities of states are of both spins, and are converged to about 5%, except beside narrow peaks and in dips. Those at the Fermi level are averaged over about 0.1 eV, so beside a steep edge they take in its tail."], "caution": "Some of these results are doubtful; see the notes after them.", "structure": {"cell": {"a": 4.47, "c": 5.429}, "sites": [["Mg", "2d", "1/3", "2/3", 0.3436], ["Zr", "1a", 0, 0, 0], ["Rh", "1b", 0, 0, 0.5], ["Rh", "2d", "1/3", "2/3", 0.8345]], "relaxed_in": "r²SCAN", "starting_structure": "a guess, made by putting other elements into another crystal's structure, and relaxing or resizing it with learned potentials"}, "values": {"filled_shells": {"Zr 4d": {"electrons_per_atom": 2.9, "centre_eV": -3.01, "lower_mark_eV": -4.4, "upper_mark_eV": -1.0}, "Rh 4d": {"electrons_per_atom": 8.6, "centre_eV": -2.44, "lower_mark_eV": -3.9, "upper_mark_eV": -1.1}}, "states_at_the_fermi_level_per_eV_per_atom": 0.25, "mean_states_per_eV_per_atom_in_ranges_from_the_fermi_level": {"−1.5 to 0 eV": 0.73, "−0.3 to 0 eV": 0.35, "0 to 0.3 eV": 0.24, "0 to 1.5 eV": 0.42}, "shares_at_the_fermi_level_percent": {"Rh 4d": 38, "Zr 4d": 20, "the rest": 41}, "states_at_the_fermi_level_per_eV_per_atom_of_its_element": {"Zr 4d": 0.31, "Rh 4d": 0.2}}, "ground_state": {"method": "r²SCAN", "program": "our DFT code", "energy_above_hull_meV_per_atom": 0, "magnetic_order": "none"}, "notes_on_the_results": {"notes": ["Within 1.5 eV of the Fermi level the density of states, per eV and atom and averaged over about 0.1 eV, is highest (1.71) at the lower end of that range. Within 1.5 eV of the Fermi level it is lowest (0.19) at +0.65 eV.", "The rest of the states lies in shells that aren't named, such as most elements' outer s, or in no orbital, as between the atoms. At the Fermi level it is so large that the named shells are a poor description. Most metals' empty p shells aren't projected on, so their neighbours' counts and shares take in part of that weight."]}, "run_times": {"this_property": ["Our DFT code, r²SCAN single point with density of states (6 atoms, 567 k-points, 3,468-point k-mesh for the density of states): 13 s on 16 vCPUs (AMD EPYC)."]}}